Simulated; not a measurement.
{"material": "amorphous Si₇₅Al₁₆La₉ oxide", "family": "silicate, aluminate and oxynitride glasses", "design": {"Al": 16, "Mg": 0, "Sr": 0, "La": 9, "Y": 0, "Sc": 0, "Ta": 0, "Ti": 0, "nitrogen": 0}, "nominal_atomic_percent": {"Si": 26.09, "Al": 5.57, "La": 3.13, "O": 65.22}, "method": "One small cell of this glass, which a learned potential quenched from the melt. r²SCAN in the DFT code relaxed the atoms without spin, in a cell whose volume the potential had set, and HSE06 was run on the result. A gap lies between a cell's highest filled and lowest empty levels at Γ, so tail and defect states count. The formation energy is from the elements' crystals and O₂ and N₂ molecules, with no correction. The quench is many orders of magnitude faster than any real melt's, and the glass has no hydrogen or pores, so a deposited film may be denser or lighter. This composition may crystallise or unmix when it is really melted.", "check_against_measurements": "None of these values has been checked against measurements.", "atoms_in_the_cell": {"Al": 5, "La": 3, "O": 52, "Si": 20}, "shows_crystalline_order": false, "formation_energy_ev_per_atom": -3.032, "r2scan_gap_ev": 4.379, "hse06_gap_ev": 5.664, "relaxation": {"converged": true, "steps": 10, "energy_change_ev": -0.143, "largest_force_left_ev_per_angstrom": 0.024}, "structure_from_the_learned_potential": {"cubic_cell_side_angstrom": 10.581, "positions_angstrom": {"Al": [[7.134, 1.26, 7.412], [4.944, 0.509, 5.452], [3.564, 2.023, 7.38], [3.231, 9.602, 1.333], [5.049, 9.881, 8.11]], "La": [[8.845, 2.328, 10.055], [10.082, 9.722, 6.347], [4.993, 1.901, 10.425]], "O": [[4.83, 2.297, 5.923], [7.541, 10.123, 2.234], [10.067, 0.597, 1.662], [0.344, 1.797, 10.184], [0.054, 3.897, 6.342], [6.02, 0.004, 6.773], [2.747, 9.443, 2.997], [9.47, 8.436, 4.563], [2.191, 0.242, 0.686], [1.494, 2.333, 1.945], [6.38, 9.462, 9.177], [5.245, 3.846, 1.612], [9.782, 4.57, 0.826], [5.208, 5.671, 3.279], [6.39, 4.563, 5.709], [6.165, 2.793, 3.755], [3.012, 4.033, 3.198], [8.015, 4.151, 2.624], [3.876, 8.762, 7.506], [5.801, 8.24, 2.947], [9.338, 6.312, 2.897], [1.554, 2.506, 4.614], [0.096, 4.452, 8.971], [7.087, 2.216, 1.151], [1.91, 8.78, 5.479], [4.939, 10.273, 1.39], [0.196, 4.189, 3.19], [7.361, 6.203, 7.53], [8.45, 0.285, 8.093], [8.661, 9.936, 10.465], [7.437, 2.206, 6.023], [10.243, 1.293, 5.974], [3.609, 7.331, 4.261], [9.063, 6.324, 9.669], [1.064, 7.43, 3.403], [3.424, 5.96, 9.465], [1.327, 9.727, 7.692], [1.084, 6.351, 0.029], [5.553, 0.059, 3.948], [3.34, 0.273, 6.118], [6.019, 7.094, 5.373], [3.309, 5.742, 1.381], [6.759, 2.117, 8.902], [1.887, 2.27, 7.171], [8.676, 8.385, 8.187], [4.222, 0.82, 8.575], [3.892, 3.509, 8.429], [3.061, 8.146, 0.41], [2.072, 5.298, 7.37], [4.718, 5.747, 7.264], [9.736, 8.607, 1.913], [10.084, 6.306, 7.264]], "Si": [[6.69, 3.265, 2.318], [10.373, 5.5, 10.199], [3.524, 5.076, 8.127], [6.244, 3.023, 5.353], [5.19, 7.143, 3.969], [5.963, 9.845, 2.625], [6.113, 5.921, 6.504], [0.772, 2.429, 6.043], [8.978, 9.951, 1.499], [0.923, 1.173, 0.953], [2.327, 8.271, 3.982], [10.035, 7.726, 3.259], [1.556, 3.281, 3.228], [0.488, 4.973, 7.436], [8.755, 6.745, 8.124], [4.149, 4.843, 2.389], [2.72, 6.621, 0.159], [7.967, 9.609, 9.04], [9.489, 4.796, 2.45], [2.625, 9.506, 6.801]]}}, "structure_relaxed_by_dft": {"cubic_cell_side_angstrom": 10.581, "positions_angstrom": {"Al": [[7.138, 1.241, 7.416], [4.951, 0.527, 5.431], [3.548, 1.982, 7.35], [3.216, 9.58, 1.328], [5.043, 9.861, 8.086]], "La": [[8.876, 2.254, 10.085], [10.106, 9.678, 6.397], [5.004, 1.975, 10.363]], "O": [[4.869, 2.3, 5.928], [7.518, 10.087, 2.224], [9.982, 0.662, 1.574], [0.398, 1.823, 10.135], [0.026, 3.894, 6.336], [6.023, 0.001, 6.76], [2.788, 9.432, 2.999], [9.495, 8.441, 4.553], [2.124, 0.173, 0.679], [1.479, 2.315, 1.924], [6.363, 9.407, 9.148], [5.246, 3.87, 1.66], [9.798, 4.541, 0.802], [5.166, 5.676, 3.348], [6.395, 4.579, 5.731], [6.232, 2.803, 3.784], [2.998, 3.993, 3.217], [8.024, 4.182, 2.594], [3.874, 8.762, 7.446], [5.753, 8.236, 2.964], [9.357, 6.35, 2.818], [1.478, 2.461, 4.59], [0.14, 4.459, 8.96], [7.057, 2.237, 1.152], [1.873, 8.866, 5.458], [4.92, 10.255, 1.366], [0.197, 4.204, 3.173], [7.369, 6.208, 7.54], [8.439, 0.258, 8.113], [8.622, 9.898, 10.464], [7.475, 2.236, 6.066], [10.241, 1.263, 6.018], [3.603, 7.362, 4.355], [9.071, 6.292, 9.67], [1.091, 7.44, 3.389], [3.409, 5.882, 9.499], [1.369, 9.806, 7.707], [1.078, 6.349, 0.062], [5.537, 0.072, 3.92], [3.357, 0.326, 6.138], [6.02, 7.116, 5.399], [3.292, 5.74, 1.427], [6.78, 2.11, 8.912], [1.887, 2.331, 7.154], [8.686, 8.36, 8.206], [4.229, 0.807, 8.586], [3.911, 3.494, 8.389], [3.083, 8.122, 0.392], [2.085, 5.297, 7.345], [4.721, 5.775, 7.297], [9.803, 8.668, 1.919], [10.096, 6.306, 7.27]], "Si": [[6.7, 3.283, 2.326], [10.393, 5.48, 10.191], [3.52, 5.061, 8.121], [6.276, 3.033, 5.387], [5.161, 7.158, 4.014], [5.932, 9.833, 2.604], [6.112, 5.943, 6.521], [0.744, 2.417, 6.047], [8.957, 9.948, 1.49], [0.908, 1.165, 0.92], [2.33, 8.293, 3.999], [10.068, 7.75, 3.254], [1.531, 3.259, 3.222], [0.502, 4.967, 7.42], [8.772, 6.733, 8.132], [4.128, 4.841, 2.437], [2.717, 6.602, 0.182], [7.946, 9.576, 9.034], [9.501, 4.822, 2.416], [2.623, 9.543, 6.784]]}}, "run_times": ["a learned potential's quench at 7 K/ps in LAMMPS, 4 melts to a run, 4 runs (400 to 402 atoms): 3,915 to 5,135 s each on 4 vCPUs (AMD EPYC).", "a learned potential's quench of 6 small cells in LAMMPS (78 atoms): 195 s on 4 vCPUs (AMD EPYC).", "r²SCAN relaxation, 6 runs (78 to 83 atoms): 27 to 88 s each on 16 vCPUs (AMD EPYC, Intel Xeon).", "r²SCAN single point, 6 runs (78 to 83 atoms): 6 to 21 s each on 16 vCPUs (AMD EPYC, Intel Xeon).", "HSE06 single point, 6 runs (78 to 83 atoms): 17 to 38 s each on 16 vCPUs (AMD EPYC, Intel Xeon)."]}